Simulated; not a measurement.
{"series": "Wet etching by OH⁻, with 3 further water molecules: M(OH)₂(H₂O)–OM(OH)₂(H₂O)", "what_changes": "the element M", "about": "These values are gathered from the members' own records, and the series may have further members that aren't given here. A pair of members is compared in the methods that have both. The methods disagree on it if two put it in opposite orders, each by more than any stated margin, and it's otherwise too close to tell if one is within that margin. Signs are counted likewise. A percentage is null where the mean size is within the margin. Agreement between methods doesn't show that they're right.", "quantities": [{"quantity": "the free-energy barrier at 25 °C, in kJ/mol, as the largest rise from the separate reactants, their complex or an intermediate", "methods_and_checks": ["Each cluster is a free molecule, whose name gives the bond that breaks after a dash, or as atoms 1 and 2 of its SMILES, and one step's rate isn't a film's etch rate. The functionals' values are def2-TZVPD single points by PySCF 2.15.1, in SMD water unless another continuum is named, on B3LYP-D4's structures, which a learned potential proposed, and with B3LYP-D4's vibrations. Any CCSD(T) is Psi4 1.11's DLPNO, with MP2's correction to the basis limit and ωB97M-V's solvation. The separate reactants are the cluster alone, and the etchant with its waters, each at 1 mol/L but for water, which is pure. Every method's barrier is along the path whose top is the lowest found by ωB97M-V, though it may start from a minimum beside that path, and every method's highest free energy is on that same path, which needn't be the lowest by the other methods. These calculations missed their check against measurements. ωB97M-V's barriers are 13 kJ/mol (17%) off on average for molecules in water, and order 49 of 53 clearly different pairs rightly, but its differences are about as far off as the measured ones are large. Against films' etch rates it's 27 kJ/mol (30%) off for Si, Ge and their compounds, and 44 (54%) too low for metals' oxides. It orders only 24 of 35 clear pairs of films rightly, and wrongly makes nitride faster than silica in dilute HF, and Ge slower than Si in H₂O₂.", "A metal starts with at most four neighbours here, fewer than it has in many solids, and so may react far more easily than its film. Its levels include its uptake of water, which is taken to be fast, so they aren't like for like with a nonmetal's. It can take up only the case's own few waters, which it shares with any second metal, so it may still have too few.", "Water's own path also runs in such a bath, so a barrier above water's doesn't mean that this etchant slows the step."], "members": [{"member": "Al(OH)₂(H₂O)–OAl(OH)₂(H₂O)", "note": "Hydrolysis. The cluster's form has OH(Al) and OH(Al)(Al) in place of the named form's O(Al)(Al) and OH₂(Al), since none was found that is clearly lower by ωB97M-V.", "ωB97M-V": 28.9, "PBE0-D3(BJ)": 30.9, "r²SCAN-D4": 27.1, "LC-ωPBE-D3(BJ)": 28.5, "CCSD(T)": 32.1, "ωB97M-V in C-PCM": 26.9}, {"member": "Ga(OH)₂(H₂O)–OGa(OH)₂(H₂O)", "note": "Hydrolysis. The cluster's form has OH(Ga) and OH(Ga)(Ga) in place of the named form's O(Ga)(Ga) and OH₂(Ga), since none was found that is clearly lower by ωB97M-V.", "ωB97M-V": 28.1, "PBE0-D3(BJ)": 30.5, "r²SCAN-D4": 25.9, "LC-ωPBE-D3(BJ)": 29.6, "ωB97M-V in C-PCM": 25.5}, {"member": "In(OH)₂(H₂O)–OIn(OH)₂(H₂O)", "note": "Hydrolysis. The cluster's form has OH(In) and OH(In)(In) in place of the named form's O(In)(In) and OH₂(In), since none was found that is clearly lower by ωB97M-V.", "ωB97M-V": 32.7, "PBE0-D3(BJ)": 18.9, "r²SCAN-D4": 31.3, "LC-ωPBE-D3(BJ)": 26.0, "ωB97M-V in C-PCM": 29.1}, {"member": "Sc(OH)₂(H₂O)–OSc(OH)₂(H₂O)", "note": "Hydrolysis. The cluster's form has OH(Sc) and OH(Sc)(Sc) in place of the named form's O(Sc)(Sc) and OH₂(Sc), since none was found that is clearly lower by ωB97M-V. Its record lists a doubt.", "ωB97M-V": 40.5, "PBE0-D3(BJ)": 41.4, "r²SCAN-D4": 37.6, "LC-ωPBE-D3(BJ)": 40.4, "ωB97M-V in C-PCM": 43.5}, {"member": "Y(OH)₂(H₂O)–OY(OH)₂(H₂O)", "note": "Hydrolysis. The cluster's form has OH(Y) and OH(Y)(Y) in place of the named form's O(Y)(Y) and OH₂(Y), since none was found that is clearly lower by ωB97M-V.", "ωB97M-V": 37.8, "PBE0-D3(BJ)": 26.4, "r²SCAN-D4": 30.7, "LC-ωPBE-D3(BJ)": 31.5, "ωB97M-V in C-PCM": 49.9}], "agreement": {"margin": 4.0, "all methods": {"on_each_member's_sign": {"agree": 5, "disagree": 0}, "on_each_pair's_order": {"agree": 3, "disagree": 5, "too_close_to_tell": 2}}, "PBE0-D3(BJ) against ωB97M-V": {"on_each_member's_sign": {"agree": 5, "disagree": 0}, "on_each_pair's_order": {"agree": 4, "disagree": 3, "too_close_to_tell": 3}, "mean_difference": -3.98, "mean_absolute_difference_as_percent_of_the_mean_size": 18.2, "mean_absolute_difference_in_changes_between_members_as_percent_of_their_mean_size": 135.9}, "r²SCAN-D4 against ωB97M-V": {"on_each_member's_sign": {"agree": 5, "disagree": 0}, "on_each_pair's_order": {"agree": 5, "disagree": 0, "too_close_to_tell": 5}, "mean_difference": -3.08, "mean_absolute_difference_as_percent_of_the_mean_size": 9.2, "mean_absolute_difference_in_changes_between_members_as_percent_of_their_mean_size": 37.1}, "LC-ωPBE-D3(BJ) against ωB97M-V": {"on_each_member's_sign": {"agree": 5, "disagree": 0}, "on_each_pair's_order": {"agree": 4, "disagree": 0, "too_close_to_tell": 6}, "mean_difference": -2.4, "mean_absolute_difference_as_percent_of_the_mean_size": 8.9, "mean_absolute_difference_in_changes_between_members_as_percent_of_their_mean_size": 67.1}, "ωB97M-V in C-PCM against ωB97M-V": {"on_each_member's_sign": {"agree": 5, "disagree": 0}, "on_each_pair's_order": {"agree": 6, "disagree": 0, "too_close_to_tell": 4}, "mean_difference": 1.38, "mean_absolute_difference_as_percent_of_the_mean_size": 13.9, "mean_absolute_difference_in_changes_between_members_as_percent_of_their_mean_size": 109.8}}}, {"quantity": "the path's highest free energy above the separate reactants at 25 °C, in kJ/mol", "methods_and_checks": ["Each cluster is a free molecule, whose name gives the bond that breaks after a dash, or as atoms 1 and 2 of its SMILES, and one step's rate isn't a film's etch rate. The functionals' values are def2-TZVPD single points by PySCF 2.15.1, in SMD water unless another continuum is named, on B3LYP-D4's structures, which a learned potential proposed, and with B3LYP-D4's vibrations. Any CCSD(T) is Psi4 1.11's DLPNO, with MP2's correction to the basis limit and ωB97M-V's solvation. The separate reactants are the cluster alone, and the etchant with its waters, each at 1 mol/L but for water, which is pure. Every method's barrier is along the path whose top is the lowest found by ωB97M-V, though it may start from a minimum beside that path, and every method's highest free energy is on that same path, which needn't be the lowest by the other methods. These calculations missed their check against measurements. ωB97M-V's barriers are 13 kJ/mol (17%) off on average for molecules in water, and order 49 of 53 clearly different pairs rightly, but its differences are about as far off as the measured ones are large. Against films' etch rates it's 27 kJ/mol (30%) off for Si, Ge and their compounds, and 44 (54%) too low for metals' oxides. It orders only 24 of 35 clear pairs of films rightly, and wrongly makes nitride faster than silica in dilute HF, and Ge slower than Si in H₂O₂.", "A metal starts with at most four neighbours here, fewer than it has in many solids, and so may react far more easily than its film. Its levels include its uptake of water, which is taken to be fast, so they aren't like for like with a nonmetal's. It can take up only the case's own few waters, which it shares with any second metal, so it may still have too few.", "Water's own path also runs in such a bath, so a barrier above water's doesn't mean that this etchant slows the step."], "members": [{"member": "Al(OH)₂(H₂O)–OAl(OH)₂(H₂O)", "ωB97M-V": -32.4, "PBE0-D3(BJ)": -29.2, "r²SCAN-D4": -36.3, "LC-ωPBE-D3(BJ)": -23.1, "CCSD(T)": -28.3, "ωB97M-V in C-PCM": -54.9}, {"member": "Ga(OH)₂(H₂O)–OGa(OH)₂(H₂O)", "ωB97M-V": -27.7, "PBE0-D3(BJ)": -24.6, "r²SCAN-D4": -34.3, "LC-ωPBE-D3(BJ)": -17.9}, {"member": "In(OH)₂(H₂O)–OIn(OH)₂(H₂O)", "ωB97M-V": -36.1, "PBE0-D3(BJ)": -28.9, "r²SCAN-D4": -44.2, "LC-ωPBE-D3(BJ)": -27.7, "ωB97M-V in C-PCM": -69.0}, {"member": "Sc(OH)₂(H₂O)–OSc(OH)₂(H₂O)", "PBE0-D3(BJ)": -27.8, "r²SCAN-D4": -50.8, "LC-ωPBE-D3(BJ)": -35.9, "ωB97M-V in C-PCM": -77.9}, {"member": "Y(OH)₂(H₂O)–OY(OH)₂(H₂O)", "ωB97M-V": -39.2, "PBE0-D3(BJ)": -29.1, "r²SCAN-D4": -46.0, "LC-ωPBE-D3(BJ)": -29.2, "ωB97M-V in C-PCM": -84.0}]}]}